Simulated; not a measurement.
{"material": "F-43m CdS(110) on Fm-3m Xe(110)", "family": "junctions of semiconductors and insulators", "design": {"substrate": "Xe", "film": "CdS F-43m", "fit": 1}, "method": "One abrupt interface between two stoichiometric slabs in vacuum, at 0 K, with the film strained to the substrate. Indices are on the axes of each space group's standard setting. Each crystal was relaxed beforehand in r²SCAN+rVV10 in VASP. The learned potential PET-MAD ranked its faces and endings, and with D3 chose the arrangement, and but for magnetic metals and some other magnets set the film's thinning and inner displacements and each slab's far face, which DFT holds as they are. r²SCAN+rVV10 in our DFT code (PAW, 480 eV, dipole correction) relaxed up to 6 Å on each side of the interface, and the same atoms of each slab alone, for up to three pairs of endings. The values are those of the pair with the highest work of separation less the cost of its two cuts, which is the potential's less what the bare slabs gain in DFT. Band edges are those of the unstrained bulk crystals in HSE06, plus any spin–orbit shift from r²SCAN in VASP, lined up by the atoms' potentials in each slab's middle, and followed to the interface along any field there.", "check_against_measurements": {"summary": "The valence offsets were compared with published measurements on 103 pairs, whatever face was measured, and the conduction offsets on 40, many of them derived from measured gaps. They were 0.91 and 0.93 eV off (root mean square). Half of the valence offsets were within 0.38 eV, but 19 missed by over 1 eV, and the worst by 3.9 eV. Sorted afterwards, those with a face that is said to be made neutral by a partly filled plane, or with a warning of a field, did no better than predicting no change, and those with a gap of over 6 eV were about 1.2 eV off. The work and the dipole are unchecked. About a fifth of the library was added after this comparison: most of its magnets, ordered alloys and semimetals, every crystal of over 24 atoms, and those with Pr, Nd or a noble gas.", "properties": {"valence offset": {"bar": "missed, with a mean error in a change of 0.92 eV, against a bar of 0.35 and 1.76 for predicting no change", "least_change_taken_as_resolved": "0.95 eV"}, "conduction offset": {"bar": "missed, with a mean error in a change of 0.70 eV, against a bar of 0.35 and 1.42 for predicting no change", "least_change_taken_as_resolved": "0.95 eV"}}}, "known_limit": "Our DFT code often warns that a k-mesh, which is shifted off Γ, lacks the crystal's symmetry. For 107 bulk crystals with that warning, the HSE06 gaps were within 0.1 eV of VASP's. Its effect on the slabs is untested.", "warnings": ["Nothing tests how far the two crystals would react in time, or whether this interface could be grown. Other faces, endings or oxygen contents can give very different values."], "substrate": {"formula": "Xe", "space_group": "Fm-3m", "lattice_lengths_A": [6.121, 6.121, 6.121], "face": "(110)", "cells_in_the_ending": 1, "outer_planes_before_relaxing": "Xe, Xe at 2.2 Å", "hse06_gap_eV": 6.97, "r2scan_rvv10_gap_without_spin_orbit_coupling_eV": 6.83, "spin_orbit_coupling_included": true, "bare_ionisation_energy_eV": 7.96, "bare_electron_affinity_eV": 0.99}, "film": {"formula": "CdS", "space_group": "F-43m", "lattice_lengths_A": [5.862, 5.862, 5.862], "face": "(110)", "cells_in_the_ending": 1, "outer_planes_before_relaxing": "CdS, CdS at 2.1 Å", "on_the_relaxed_bare_face": "each element's outermost atom lies at a depth of 0.0 Å for S and 0.6 Å for Cd", "note": "The lattice lengths are the unstrained crystal's, and the bare levels the strained film's.", "hse06_gap_eV": 2.11, "r2scan_rvv10_gap_without_spin_orbit_coupling_eV": 1.5, "spin_orbit_coupling_included": true, "bare_ionisation_energy_eV": 6.68, "bare_electron_affinity_eV": 4.57}, "fit": "1 cell of CdS(110) on 1 of Xe(110), with [1-10] along [1-10], in 26.5 Å² and 31 atoms; the film is strained by +4.4% and +4.4% in the plane and −4.3% along its normal", "values": {"valence_offset_eV": 1.81, "conduction_offset_eV": -3.05, "work_of_separation_J_per_m2": 0.23, "shortest_distance_across_A": 3.46, "interface_dipole_eV": 0.53, "alignment": "straddling (type I), with the lower conduction edge in CdS and the higher valence edge in CdS"}, "standard_errors": {}, "definitions": {"valence_offset_eV": "The film's valence edge less the substrate's.", "conduction_offset_eV": "The film's conduction edge less the substrate's.", "work_of_separation_J_per_m2": "The energy to part the interface into two relaxed slabs, with the film still strained.", "shortest_distance_across_A": "The shortest distance between an atom of the substrate and one of the film.", "interface_dipole_eV": "How far joining raises the film's levels against the substrate's, from where a common vacuum level puts them."}, "search": ["the learned potential PET-MAD, with D3's dispersion, relaxed 32 placings, and has a work of separation of 0.17 J/m² for this one", "CdS ends, before relaxing and in one cell of its face, in CdS, CdS at 2.1 Å"], "other_endings": [], "bonding": "shortest distance across 3.46 Å (Cd–Xe, the film's atom first); contacts within 1.17 times their covalent radii and 0.7 Å of both atoms' shortest: none", "structure": {"cell_A": [[4.328, 0.0, 0.0], [0.0, 6.121, 0.0], [0.0, 0.0, 53.76]], "symbols": "Xe Xe Xe Xe Xe Xe Xe Xe Xe Cd S Cd S Cd S Cd S Cd S Cd S Cd S Cd S Cd S Cd S Cd S", "substrate_atoms": 9, "positions_from_the_learned_potential_A": [[4.31, 0.0, 7.03], [2.14, 3.06, 9.29], [4.3, 6.12, 11.5], [2.16, 3.06, 13.72], [0.0, 0.0, 15.89], [2.16, 3.06, 18.05], [0.07, 0.01, 20.27], [2.26, 3.08, 22.53], [0.1, 0.04, 24.62], [0.19, 3.78, 46.14], [2.35, 2.7, 46.73], [2.35, 1.12, 44.76], [0.18, 5.82, 44.66], [0.18, 4.19, 42.64], [2.35, 2.76, 42.71], [2.34, 1.17, 40.71], [0.18, 5.85, 40.71], [0.18, 4.23, 38.73], [2.34, 2.79, 38.73], [2.34, 1.17, 36.75], [0.18, 5.85, 36.75], [0.18, 4.23, 34.76], [2.34, 2.79, 34.76], [2.34, 1.17, 32.78], [0.18, 5.85, 32.78], [0.18, 4.2, 30.86], [2.34, 2.76, 30.78], [2.33, 1.13, 28.74], [0.16, 5.83, 28.85], [0.15, 3.81, 27.35], [2.32, 2.72, 26.77]], "relaxed_positions_A": [[4.31, 0.0, 7.03], [2.14, 3.06, 9.29], [4.3, 6.12, 11.5], [2.16, 3.06, 13.72], [0.0, 0.0, 15.89], [2.16, 3.06, 18.05], [0.06, 0.0, 20.28], [2.26, 3.06, 22.52], [0.11, -0.01, 24.66], [0.18, 3.78, 46.14], [2.35, 2.7, 46.72], [2.35, 1.12, 44.76], [0.18, 5.82, 44.65], [0.18, 4.2, 42.64], [2.34, 2.77, 42.71], [2.34, 1.17, 40.71], [0.18, 5.86, 40.71], [0.18, 4.23, 38.73], [2.34, 2.8, 38.73], [2.34, 1.17, 36.74], [0.18, 5.86, 36.74], [0.18, 4.23, 34.76], [2.34, 2.8, 34.76], [2.34, 1.17, 32.77], [0.18, 5.86, 32.77], [0.17, 4.2, 30.83], [2.34, 2.77, 30.77], [2.33, 1.14, 28.72], [0.16, 5.84, 28.83], [0.16, 3.85, 27.28], [2.32, 2.73, 26.75]], "largest_force_eV_per_A": 0.04}, "run_times": ["structure search with the learned potential PET-MAD and D3 (31 atoms): 137 s on 16 vCPUs (AMD EPYC).", "r²SCAN+rVV10 potentials and edges of a bulk crystal in our DFT code, 2 runs (1 to 2 atoms): 4 to 13 s each on 16 vCPUs (AMD EPYC, Intel Xeon).", "HSE06 band edges of a bulk crystal in our DFT code, 2 runs (1 to 2 atoms): 6 to 7 s each on 16 vCPUs (AMD EPYC, Intel Xeon).", "r²SCAN+rVV10 relaxation of a slab in our DFT code, 3 runs (9 to 31 atoms): 25 to 74 s each on 16 vCPUs (AMD EPYC, Intel Xeon).", "r²SCAN+rVV10 single point of a slab in our DFT code, 3 runs (9 to 31 atoms): 8 to 65 s each on 16 vCPUs (AMD EPYC, Intel Xeon)."]}